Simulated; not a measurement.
{"formula": "La4O4(PO4)Cl", "space_group": "Pmn2_1", "property": "effective masses", "method": {"name": "r²SCAN without spin–orbit coupling or phonons, as the bare bands' conductivity masses, averaged over each edge's carriers at 300 K", "program": "The DFT code and BoltzTraP2 26.3.1", "known_error": "In our tests against HSE06 with spin–orbit coupling, r²SCAN's mean masses were 8% off for the electrons of 12 semiconductors and 13% off for the holes of nine, which were mostly too light."}, "notes": ["A carrier's mass is the harmonic mean over directions.", "The distance to the next band is the least at one k-point, among the states within 0.1 eV of the edge.", "Coordinates of k are in the reciprocal axes of the conventional cell.", "The remaining notes are on the crystal's structure and ground state.", "The gap in r²SCAN is typically 20 to 30% too narrow, by our tests."], "caution": "Some of these results are doubtful; see the notes after them.", "structure": {"cell": {"a": 13.369, "b": 5.973, "c": 5.772}, "sites": [["La", "4b", 0.1595, 0.0147, 0], ["La", "4b", 0.1644, 0.4922, 0.4875], ["P", "2a", 0, 0.5468, 0.9725], ["O", "2a", 0, 0.5738, 0.7065], ["O", "2a", 0, 0.7842, 0.0828], ["O", "4b", 0.0935, 0.4199, 0.0548], ["O", "4b", 0.2362, 0.7603, 0.7467], ["O", "4b", 0.2465, 0.7539, 0.2413], ["Cl", "2a", 0, 0.0921, 0.5422]], "relaxed_in": "r²SCAN", "starting_structure": "a guess, made by putting other elements into another crystal's structure, and relaxing or resizing it with learned potentials"}, "values": {"electron_mass_mₑ": 1.5, "electron_masses_by_direction_mₑ": {"along b": 1.2, "along a": 1.3, "along c": 2.5}, "electron_density_of_states_mass_mₑ": 1.4, "effective_density_of_conduction_states_at_300_K_per_cm3": 4e+19, "conduction_bottom_at": "Γ", "distance_to_the_next_conduction_band_eV": 0.12, "hole_mass_mₑ": 2.7, "hole_masses_by_direction_mₑ": {"along c": 2.3, "along b": 2.6, "along a": 3.2}, "hole_density_of_states_mass_mₑ": 2.9, "effective_density_of_valence_states_at_300_K_per_cm3": 1.2e+20, "valence_top_at": "zone-boundary point k = (0, 0.5, 0)", "distance_to_the_next_valence_band_eV": 0.0}, "ground_state": {"method": "r²SCAN", "program": "dft", "energy_above_hull_meV_per_atom": 24, "magnetic_order": "none"}, "notes_on_the_results": {"notes": ["HSE06 puts the valence top at zone-boundary point k = (0.5, 0.5, 0), so the holes' masses may differ from these.", "The remaining notes are on the crystal's structure and ground state.", "The crystal's relaxation moved far from the starting structure.", "The crystal lies 24 meV per atom above another structure of this formula, in space group P2_1/c."]}, "run_times": {"this_property": ["r²SCAN single point with band energies, 6 runs (28 atoms, 24 k-points): from 30 s (bands at 32 k-points) to 1.9 min (bands at 320 k-points) on 16 vCPUs, summing to 7.8 min.", "BoltzTraP2, band interpolation and Boltzmann transport (28 atoms, 17 bands, 545 irreducible k-points): 27 s on 4 vCPUs (AMD EPYC).", "Together these used 2.1 vCPU-hours."]}}